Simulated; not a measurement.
{"material": "R-3m Sr₃V₂O₈(01-12) on Cc Cu₂SnS₃(010)", "family": "junctions of semiconductors and insulators", "design": {"substrate": "Cu2SnS3", "film": "Sr3V2O8", "fit": 1}, "method": "One abrupt interface between two stoichiometric slabs in vacuum, at 0 K, with the film strained to the substrate. Indices are on the axes of each space group's standard setting. Each crystal was relaxed beforehand in r²SCAN+rVV10 in VASP. The learned potential PET-MAD ranked its faces and endings, and with D3 chose the arrangement, and but for magnetic metals and some other magnets set the film's thinning and inner displacements and each slab's far face, which DFT holds as they are. r²SCAN+rVV10 in our DFT code (PAW, 480 eV, dipole correction) relaxed up to 6 Å on each side of the interface, and the same atoms of each slab alone, for up to three pairs of endings. The values are those of the pair with the highest work of separation less the cost of its two cuts, which is the potential's less what the bare slabs gain in DFT. Band edges are those of the unstrained bulk crystals in HSE06, plus any spin–orbit shift from r²SCAN in VASP, lined up by the atoms' potentials in each slab's middle, and followed to the interface along any field there.", "check_against_measurements": {"summary": "The valence offsets were compared with published measurements on 103 pairs, whatever face was measured, and the conduction offsets on 40, many of them derived from measured gaps. They were 0.91 and 0.93 eV off (root mean square). Half of the valence offsets were within 0.38 eV, but 19 missed by over 1 eV, and the worst by 3.9 eV. Sorted afterwards, those with a face that is said to be made neutral by a partly filled plane, or with a warning of a field, did no better than predicting no change, and those with a gap of over 6 eV were about 1.2 eV off. The work and the dipole are unchecked. About a fifth of the library was added after this comparison: most of its magnets, ordered alloys and semimetals, every crystal of over 24 atoms, and those with Pr, Nd or a noble gas.", "properties": {"valence offset": {"bar": "missed, with a mean error in a change of 0.92 eV, against a bar of 0.35 and 1.76 for predicting no change", "least_change_taken_as_resolved": "0.95 eV"}, "conduction offset": {"bar": "missed, with a mean error in a change of 0.70 eV, against a bar of 0.35 and 1.42 for predicting no change", "least_change_taken_as_resolved": "0.95 eV"}}}, "known_limit": "Our DFT code often warns that a k-mesh, which is shifted off Γ, lacks the crystal's symmetry. For 107 bulk crystals with that warning, the HSE06 gaps were within 0.1 eV of VASP's. Its effect on the slabs is untested.", "warnings": ["Nothing tests how far the two crystals would react in time, or whether this interface could be grown. Other faces, endings or oxygen contents can give very different values."], "caution": "Some of these results are doubtful; see the notes after them.", "substrate": {"formula": "Cu2SnS3", "space_group": "Cc", "lattice_lengths_A": [6.613, 11.466, 6.634], "face": "(010)", "cells_in_the_ending": 1, "outer_planes_before_relaxing": "CuSnS₂, Cu₂S₂ at 1.9 Å", "on_the_relaxed_bare_face": "each element's outermost atom lies at a depth of 0.0 Å for S, 0.7 Å for Cu and 0.8 Å for Sn", "hse06_gap_eV": 0.6, "r2scan_rvv10_gap_without_spin_orbit_coupling_eV": 0.04, "spin_orbit_coupling_included": true, "bare_ionisation_energy_eV": 5.6, "bare_electron_affinity_eV": 5.0}, "film": {"formula": "Sr3V2O8", "space_group": "R-3m", "lattice_lengths_A": [5.579, 5.579, 20.135], "face": "(01-12)", "cells_in_the_ending": 1, "outer_planes_before_relaxing": "SrO, O at 0.5 Å, V at 1.2 Å, SrO₂ at 1.9 Å", "on_the_relaxed_bare_face": "each element's outermost atom lies at a depth of 0.0 Å for O, 0.6 Å for Sr and 1.2 Å for V", "note": "The lattice lengths are the unstrained crystal's, and the bare levels the strained film's.", "hse06_gap_eV": 5.23, "r2scan_rvv10_gap_without_spin_orbit_coupling_eV": 4.06, "spin_orbit_coupling_included": true, "bare_ionisation_energy_eV": 7.15, "bare_electron_affinity_eV": 1.92}, "fit": "2 cells of Sr₃V₂O₈(01-12) on 2 of Cu₂SnS₃(010), with [01-1-1] along [101], in 82.7 Å² and 226 atoms; the film is strained by +2.6% and −3.0% in the plane and +0.0% along its normal", "values": {"valence_offset_eV": -3.52, "conduction_offset_eV": 1.11, "work_of_separation_J_per_m2": 0.97, "shortest_distance_across_A": 2.07, "interface_dipole_eV": -1.98, "alignment": "straddling (type I), with the lower conduction edge in Cu₂SnS₃ and the higher valence edge in Cu₂SnS₃"}, "standard_errors": {}, "definitions": {"valence_offset_eV": "The film's valence edge less the substrate's.", "conduction_offset_eV": "The film's conduction edge less the substrate's.", "work_of_separation_J_per_m2": "The energy to part the interface into two relaxed slabs, with the film still strained.", "shortest_distance_across_A": "The shortest distance between an atom of the substrate and one of the film.", "interface_dipole_eV": "How far joining raises the film's levels against the substrate's, from where a common vacuum level puts them."}, "search": ["the learned potential PET-MAD, with D3's dispersion, relaxed 32 placings of 2 pairs of endings, and has a work of separation of 1.08 J/m² for this one", "Cu₂SnS₃ ends, before relaxing and in one cell of its face, in CuSnS₂, Cu₂S₂ at 1.9 Å", "Sr₃V₂O₈ ends, before relaxing and in one cell of its face, in SrO, O at 0.5 Å, V at 1.2 Å, SrO₂ at 1.9 Å"], "other_endings": ["in the same DFT with Cu₂SnS₃ ending in CuS, CuSnS₂ at 2.0 Å (the cut goes through a plane of Cu₂S₂, and leaves it partly filled, with CuS), which ranks 0.32 J/m² behind: valence offset −2.16 eV, conduction offset +2.47 eV, dipole −0.81 eV and work of separation 0.66 J/m², with a bare ionisation energy of 5.80 eV for Cu₂SnS₃ and O–Cu nearest across (its joined cell's furthest atom, of Cu, moved 2.02 Å; less sure, for a rearranged joined cell)"], "bonding": "shortest distance across 2.07 Å (O–Sn, the film's atom first); contacts within 1.17 times their covalent radii and 0.7 Å of both atoms' shortest: O–Sn 2.4 per nm² at 2.07–2.09 Å, O–Cu 1.2 per nm² at 2.30 Å, Sr–S 4.8 per nm² at 2.88–3.07 Å", "structure": {"cell_A": [[-4.388, 6.25, 0.0], [-8.837, -6.25, 0.0], [0.0, 0.0, 57.6]], "symbols": "Cu S S Sn S Cu Cu S Sn S S Cu Cu S S Sn S Cu Cu S Sn S S Cu Cu S S Sn S Cu Cu S Sn S S Cu Cu S S Sn S Cu Cu S Sn S S Cu Cu S S Sn S Cu Cu S Sn S S Cu Cu S S Sn S Cu Cu S Sn S S Cu Cu S S Sn S Cu Cu S Sn S S Cu Cu S S Sn S Cu Cu S Sn S S Cu O Sr O V O O Sr O O V O Sr O O Sr O V O O Sr O O V O Sr O O Sr O V O O Sr O O V O Sr O O Sr O V O O Sr O O V O Sr O O Sr O V O O Sr O O V O Sr O O Sr O V O O Sr O O V O Sr O O Sr O V O O Sr O O V O Sr O O Sr O V O O Sr O O V O Sr O O Sr O V O O Sr O O V O Sr O O Sr O V O O Sr O O V O Sr O", "substrate_atoms": 96, "positions_from_the_learned_potential_A": [[-8.49, -5.97, 7.34], [-8.68, -3.86, 6.66], [-10.97, -0.59, 6.6], [-10.73, -2.85, 7.28], [-7.78, -0.8, 8.57], [-5.5, 3.14, 8.61], [-3.36, -0.04, 8.6], [-3.37, 2.29, 8.8], [-13.15, -0.06, 10.48], [-8.86, -3.8, 10.53], [-10.86, -0.77, 10.59], [-11.06, -3.06, 10.58], [-3.33, 0.07, 12.49], [-3.13, 2.35, 12.53], [-7.75, -0.66, 12.59], [-5.42, 3.09, 12.62], [-11.05, -0.79, 14.29], [-10.98, -3.07, 14.4], [-6.56, 0.06, 14.43], [-8.86, -3.91, 14.55], [-9.84, -0.04, 16.22], [-3.33, 2.46, 16.25], [-7.55, -0.77, 16.31], [-7.75, -3.05, 16.35], [-8.86, -6.18, 18.22], [-8.66, -3.9, 18.26], [-11.05, -0.66, 18.32], [-10.95, -3.16, 18.35], [-7.75, -0.79, 20.02], [-5.45, 3.18, 20.14], [-3.25, 0.06, 20.17], [-3.33, 2.34, 20.28], [-13.14, -0.04, 21.95], [-8.86, -3.79, 21.98], [-10.85, -0.77, 22.04], [-11.05, -3.05, 22.08], [-3.32, 0.11, 23.93], [-3.13, 2.37, 23.99], [-7.77, -0.65, 24.03], [-5.41, 3.07, 24.11], [-11.06, -0.82, 25.83], [-2.26, 3.15, 25.99], [-6.62, 0.11, 25.91], [-8.96, -3.94, 25.94], [-9.9, 0.15, 27.71], [-3.38, 2.39, 27.83], [-7.67, -0.77, 27.72], [-7.49, -3.02, 27.33], [-6.26, 0.28, 7.34], [-6.45, 2.39, 6.66], [-4.36, -0.59, 6.6], [-4.12, -2.85, 7.28], [-1.16, -0.8, 8.57], [-7.73, -3.11, 8.61], [-9.97, -0.04, 8.6], [-9.98, 2.29, 8.8], [-6.54, -0.06, 10.48], [-6.63, 2.45, 10.53], [-4.25, -0.77, 10.59], [-4.45, -3.06, 10.58], [-9.94, 0.07, 12.49], [-9.74, 2.35, 12.53], [-1.13, -0.66, 12.59], [-7.64, -3.16, 12.62], [-4.44, -0.79, 14.29], [-4.37, -3.07, 14.4], [-8.78, -6.19, 14.43], [-6.64, 2.34, 14.55], [-3.22, -0.04, 16.22], [-5.55, -3.79, 16.25], [-5.32, 5.48, 16.31], [-5.52, 3.2, 16.35], [-6.64, 0.07, 18.22], [-6.44, 2.35, 18.26], [-4.44, -0.66, 18.32], [-8.72, 3.09, 18.35], [-1.14, -0.79, 20.02], [-7.67, -3.07, 20.14], [-9.87, 0.06, 20.17], [-5.55, -3.91, 20.28], [-6.53, -0.04, 21.95], [-6.63, 2.46, 21.98], [-4.24, -0.77, 22.04], [-4.44, -3.05, 22.08], [-9.99, 0.02, 24.01], [-9.77, 2.3, 23.93], [-1.14, -0.67, 24.03], [-7.64, -3.15, 24.1], [-4.53, -0.82, 25.63], [-8.71, 3.16, 25.73], [-13.13, 0.06, 25.84], [-6.62, 2.38, 26.06], [-3.23, 0.01, 27.43], [-5.34, -3.71, 27.66], [-5.33, 5.58, 27.73], [-5.46, 3.31, 27.84], [-3.22, -0.25, 51.0], [-5.35, -2.6, 50.39], [-4.55, 2.11, 50.29], [-4.1, 0.57, 49.8], [-7.77, 3.07, 48.99], [-5.54, 4.83, 48.88], [-7.73, 0.43, 48.7], [-3.0, 0.88, 48.49], [-5.4, -0.44, 49.22], [-6.55, 3.76, 48.03], [-5.56, 2.57, 47.31], [-0.97, 0.53, 46.99], [-2.94, -1.56, 46.81], [-2.39, 2.75, 46.48], [-4.34, 0.7, 46.25], [-8.5, 1.86, 45.97], [-7.58, 0.6, 45.29], [-2.34, 0.22, 44.65], [-4.56, -1.32, 44.64], [-6.55, 3.85, 44.46], [-6.37, 1.23, 44.27], [-4.15, 2.78, 44.29], [-5.55, -2.28, 43.63], [-9.05, 2.69, 42.93], [-4.38, 0.76, 42.68], [-6.26, -1.26, 42.44], [-5.9, 2.9, 42.12], [-7.77, 0.88, 41.89], [-3.09, -1.05, 41.65], [-6.6, 3.92, 40.94], [-5.78, 0.41, 40.29], [-3.59, 1.99, 40.29], [-5.61, -2.21, 40.1], [-5.4, 4.55, 39.92], [-7.6, 2.97, 39.93], [-4.57, 1.04, 39.28], [-3.69, -0.24, 38.57], [-3.41, 4.08, 38.32], [-5.28, 2.06, 38.09], [-0.53, -0.03, 37.77], [-6.79, 4.2, 37.54], [-6.53, -0.85, 37.3], [-5.66, -2.14, 36.58], [-4.8, 3.73, 35.94], [-7.03, 2.19, 35.93], [-4.63, 1.11, 35.75], [-4.45, -1.51, 35.56], [-2.23, 0.04, 35.58], [-8.01, 1.23, 34.92], [-7.06, 0.0, 34.24], [-6.83, 4.25, 34.03], [-8.72, 2.25, 33.72], [-3.9, 0.21, 33.43], [-5.83, -1.83, 33.26], [-5.56, 2.49, 32.78], [-4.61, 1.18, 32.19], [-3.82, -2.24, 31.58], [-1.6, -0.7, 31.14], [-3.72, 4.33, 31.47], [-3.33, 1.81, 31.28], [-5.64, 0.16, 31.32], [-2.74, -1.72, 30.38], [-6.38, 3.14, 29.79], [-1.33, 1.58, 29.81], [-3.78, -0.91, 29.17], [-7.64, -3.37, 51.0], [-0.93, 0.52, 50.39], [-8.97, -1.02, 50.29], [-8.51, -2.55, 49.8], [-12.19, -0.06, 48.99], [-9.96, 1.71, 48.88], [-3.31, 3.56, 48.7], [-7.42, -2.24, 48.49], [-9.82, -3.57, 49.22], [-10.97, 0.64, 48.03], [-9.98, -0.56, 47.31], [-5.38, -2.6, 46.99], [-7.36, -4.68, 46.81], [-6.81, -0.38, 46.48], [-8.76, -2.43, 46.25], [-4.08, 4.98, 45.97], [-3.16, 3.73, 45.29], [-6.76, -2.91, 44.65], [-8.98, -4.45, 44.64], [-10.97, 0.73, 44.46], [-10.79, -1.89, 44.27], [-8.57, -0.35, 44.29], [-1.13, 0.85, 43.63], [-4.64, 5.81, 42.93], [-8.8, -2.36, 42.68], [-1.84, 1.87, 42.44], [-10.32, -0.23, 42.12], [-3.35, 4.01, 41.89], [-7.51, -4.17, 41.65], [-11.02, 0.8, 40.94], [-10.2, -2.71, 40.29], [-8.0, -1.13, 40.29], [-1.19, 0.92, 40.1], [-9.81, 1.42, 39.92], [-12.01, -0.15, 39.93], [-8.99, -2.09, 39.28], [-8.11, -3.37, 38.57], [-7.82, 0.96, 38.32], [-9.7, -1.07, 38.09], [-4.95, -3.16, 37.77], [-11.21, 1.08, 37.54], [-2.11, 2.27, 37.3], [-1.24, 0.99, 36.58], [-9.22, 0.6, 35.94], [-11.45, -0.94, 35.93], [-9.05, -2.01, 35.75], [-8.87, -4.63, 35.56], [-6.65, -3.09, 35.58], [-3.59, 4.36, 34.92], [-2.71, 3.07, 34.24], [-11.25, 1.15, 34.0], [-4.37, 5.32, 33.7], [-8.3, -2.96, 33.36], [-1.44, 1.27, 33.23], [-9.99, -0.72, 33.14], [-9.1, -1.88, 32.27], [-8.19, -5.51, 31.56], [-5.89, -4.01, 31.34], [-7.79, 1.44, 31.49], [-7.89, -1.12, 31.35], [-10.18, -2.8, 31.33], [-7.03, -4.92, 30.46], [-10.76, -0.06, 29.56], [-6.04, -1.82, 29.88], [-7.85, -3.85, 29.44]], "relaxed_positions_A": [[-8.49, -5.97, 7.34], [-8.68, -3.86, 6.66], [-10.97, -0.59, 6.6], [-10.73, -2.85, 7.28], [-7.78, -0.8, 8.57], [-5.5, 3.14, 8.61], [-3.36, -0.04, 8.6], [-3.37, 2.29, 8.8], [-13.15, -0.06, 10.48], [-8.86, -3.8, 10.53], [-10.86, -0.77, 10.59], [-11.06, -3.06, 10.58], [-3.33, 0.07, 12.49], [-3.13, 2.35, 12.53], [-7.75, -0.66, 12.59], [-5.42, 3.09, 12.62], [-11.05, -0.79, 14.29], [-10.98, -3.07, 14.4], [-6.56, 0.06, 14.43], [-8.86, -3.91, 14.55], [-9.84, -0.04, 16.22], [-3.33, 2.46, 16.25], [-7.55, -0.77, 16.31], [-7.75, -3.05, 16.35], [-8.86, -6.18, 18.22], [-8.66, -3.9, 18.26], [-11.05, -0.66, 18.32], [-10.95, -3.16, 18.35], [-7.75, -0.79, 20.02], [-5.45, 3.18, 20.14], [-3.25, 0.06, 20.17], [-3.33, 2.34, 20.28], [-13.14, -0.04, 21.95], [-8.86, -3.79, 21.98], [-10.85, -0.77, 22.04], [-11.05, -3.05, 22.08], [-3.31, 0.11, 23.93], [-3.11, 2.37, 24.0], [-7.77, -0.65, 24.04], [-5.41, 3.07, 24.1], [-11.06, -0.82, 25.82], [-2.24, 3.14, 25.99], [-6.62, 0.11, 25.9], [-8.93, -3.92, 25.97], [-9.92, 0.15, 27.7], [-3.36, 2.43, 27.87], [-7.68, -0.74, 27.76], [-7.44, -2.96, 27.31], [-6.26, 0.28, 7.34], [-6.45, 2.39, 6.66], [-4.36, -0.59, 6.6], [-4.12, -2.85, 7.28], [-1.16, -0.8, 8.57], [-7.73, -3.11, 8.61], [-9.97, -0.04, 8.6], [-9.98, 2.29, 8.8], [-6.54, -0.06, 10.48], [-6.63, 2.45, 10.53], [-4.25, -0.77, 10.59], [-4.45, -3.06, 10.58], [-9.94, 0.07, 12.49], [-9.74, 2.35, 12.53], [-1.13, -0.66, 12.59], [-7.64, -3.16, 12.62], [-4.44, -0.79, 14.29], [-4.37, -3.07, 14.4], [-8.78, -6.19, 14.43], [-6.64, 2.34, 14.55], [-3.22, -0.04, 16.22], [-5.55, -3.79, 16.25], [-5.32, 5.48, 16.31], [-5.52, 3.2, 16.35], [-6.64, 0.07, 18.22], [-6.44, 2.35, 18.26], [-4.44, -0.66, 18.32], [-8.72, 3.09, 18.35], [-1.14, -0.79, 20.02], [-7.67, -3.07, 20.14], [-9.87, 0.06, 20.17], [-5.55, -3.91, 20.28], [-6.53, -0.04, 21.95], [-6.63, 2.46, 21.98], [-4.24, -0.77, 22.04], [-4.44, -3.05, 22.08], [-9.97, 0.03, 23.99], [-9.75, 2.3, 23.94], [-1.15, -0.67, 24.04], [-7.64, -3.16, 24.08], [-4.53, -0.81, 25.66], [-8.72, 3.18, 25.74], [-13.14, 0.06, 25.84], [-6.62, 2.38, 26.06], [-3.21, 0.03, 27.43], [-5.33, -3.71, 27.69], [-5.3, 5.61, 27.78], [-5.41, 3.34, 27.76], [-3.2, -0.27, 50.99], [-5.33, -2.62, 50.38], [-4.53, 2.08, 50.28], [-4.08, 0.55, 49.79], [-7.75, 3.05, 48.98], [-5.52, 4.81, 48.88], [-7.71, 0.41, 48.69], [-2.98, 0.86, 48.48], [-5.38, -0.46, 49.22], [-6.53, 3.74, 48.03], [-5.54, 2.54, 47.3], [-0.94, 0.51, 46.99], [-2.92, -1.58, 46.81], [-2.37, 2.73, 46.48], [-4.32, 0.68, 46.25], [-8.48, 1.84, 45.97], [-7.56, 0.58, 45.29], [-2.32, 0.2, 44.64], [-4.54, -1.34, 44.63], [-6.53, 3.83, 44.45], [-6.35, 1.21, 44.27], [-4.13, 2.76, 44.28], [-5.53, -2.3, 43.63], [-9.03, 2.67, 42.92], [-4.36, 0.74, 42.67], [-6.23, -1.28, 42.43], [-5.88, 2.88, 42.12], [-7.75, 0.86, 41.89], [-3.07, -1.07, 41.64], [-6.58, 3.9, 40.93], [-5.76, 0.39, 40.29], [-3.57, 1.97, 40.28], [-5.59, -2.23, 40.1], [-5.37, 4.53, 39.91], [-7.57, 2.95, 39.92], [-4.55, 1.02, 39.27], [-3.67, -0.26, 38.57], [-3.38, 4.06, 38.32], [-5.26, 2.04, 38.08], [-0.51, -0.05, 37.76], [-6.77, 4.18, 37.53], [-6.51, -0.87, 37.29], [-5.64, -2.16, 36.58], [-4.78, 3.71, 35.93], [-7.01, 2.17, 35.92], [-4.61, 1.09, 35.74], [-4.43, -1.53, 35.56], [-2.21, 0.02, 35.57], [-7.99, 1.21, 34.92], [-7.02, -0.02, 34.28], [-6.82, 4.24, 33.98], [-8.69, 2.23, 33.71], [-3.9, 0.2, 33.43], [-5.82, -1.84, 33.24], [-5.56, 2.46, 32.81], [-4.6, 1.17, 32.2], [-3.82, -2.24, 31.61], [-1.64, -0.63, 31.23], [-3.78, 4.35, 31.34], [-3.32, 1.83, 31.31], [-5.62, 0.18, 31.3], [-2.74, -1.67, 30.42], [-6.3, 3.22, 29.88], [-1.32, 1.63, 29.81], [-3.77, -0.9, 29.19], [-7.62, -3.39, 50.99], [-0.91, 0.5, 50.38], [-8.95, -1.04, 50.28], [-8.49, -2.58, 49.79], [-12.17, -0.08, 48.98], [-9.94, 1.68, 48.88], [-3.29, 3.54, 48.69], [-7.4, -2.26, 48.48], [-9.8, -3.59, 49.22], [-10.95, 0.62, 48.03], [-9.96, -0.58, 47.3], [-5.36, -2.62, 46.99], [-7.34, -4.7, 46.81], [-6.79, -0.4, 46.48], [-8.74, -2.45, 46.25], [-4.06, 4.96, 45.97], [-3.14, 3.71, 45.29], [-6.74, -2.93, 44.64], [-8.96, -4.47, 44.63], [-10.95, 0.7, 44.45], [-10.77, -1.92, 44.27], [-8.55, -0.37, 44.28], [-1.11, 0.83, 43.63], [-4.62, 5.79, 42.92], [-8.78, -2.38, 42.67], [-1.82, 1.84, 42.43], [-10.3, -0.25, 42.12], [-3.33, 3.99, 41.89], [-7.49, -4.19, 41.64], [-11.0, 0.78, 40.93], [-10.18, -2.74, 40.29], [-7.98, -1.15, 40.28], [-1.17, 0.9, 40.1], [-9.79, 1.4, 39.91], [-11.99, -0.18, 39.92], [-8.97, -2.11, 39.27], [-8.09, -3.39, 38.57], [-7.8, 0.93, 38.32], [-9.68, -1.09, 38.08], [-4.93, -3.18, 37.76], [-11.19, 1.05, 37.53], [-2.09, 2.25, 37.29], [-1.22, 0.97, 36.58], [-9.2, 0.58, 35.93], [-11.43, -0.96, 35.92], [-9.03, -2.04, 35.74], [-8.85, -4.66, 35.56], [-6.63, -3.11, 35.57], [-3.57, 4.34, 34.92], [-2.68, 3.03, 34.3], [-11.24, 1.13, 33.95], [-4.34, 5.28, 33.68], [-8.3, -3.0, 33.36], [-1.42, 1.26, 33.21], [-9.91, -0.73, 33.24], [-9.08, -1.88, 32.3], [-8.19, -5.5, 31.59], [-5.89, -4.01, 31.4], [-7.78, 1.46, 31.44], [-7.85, -1.12, 31.4], [-10.19, -2.74, 31.34], [-7.03, -4.91, 30.49], [-10.77, -0.04, 29.59], [-6.03, -1.81, 29.87], [-7.84, -3.83, 29.49]], "largest_force_eV_per_A": 0.045}, "notes_on_the_results": {"warnings": ["r²SCAN all but closes Cu₂SnS₃'s gap, so its edges are less sure."]}, "run_times": ["structure search with the learned potential PET-MAD and D3 (226 atoms): 625 s on 16 vCPUs (AMD EPYC).", "r²SCAN+rVV10 potentials and edges of a bulk crystal in our DFT code, 2 runs (12 to 13 atoms): 11 to 27 s each on 16 vCPUs (AMD EPYC, Intel Xeon).", "HSE06 band edges of a bulk crystal in our DFT code, 2 runs (12 to 13 atoms): 22 to 27 s each on 16 vCPUs (AMD EPYC).", "r²SCAN+rVV10 relaxation of a slab in our DFT code, 5 runs (96 to 226 atoms): 114 to 2,804 s each on 16 vCPUs (Intel Xeon).", "r²SCAN+rVV10 single point of a slab in our DFT code, 5 runs (96 to 226 atoms): 83 to 595 s each on 16 vCPUs (AMD EPYC, Intel Xeon)."]}